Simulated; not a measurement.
{"property": "nucleation of a metal on a surface: a small cluster, flat against heaped", "metal": "Sn", "atoms": 5, "substrate": "Ir(111)", "series": ["Sn clusters on Ir(111), by the number of atoms", "Clusters of 5 atoms on Ir(111), by the metal", "Clusters of 5 Sn atoms, by the substrate"], "slab": "The slab was cut from the bulk crystal, and its lowest 32 atoms are held. Its cell has 64 atoms.", "method": "Plane-wave PAW DFT, with a dipole correction, a 3×3 k-mesh and 0.15 eV of Gaussian smearing, from which the energies are extrapolated to none. r²SCAN+rVV10 (cutoff 570 eV) chose the structures. RPBE (420 eV) and PBEsol (420 eV) relaxed those again wherever they give a value, with no wider search. Each of these has its own lattice constant. In the DFT code each final energy had a search for lower electronic states with collinear spins, which doesn't try every magnetic order. There is no spin–orbit, zero-point or thermal term, and no vibrations were calculated. The free atom is in each method's lowest state, which needn't be the real atom's.", "search": "The learned potentials PET-MAD-S v1.6.0 and PET-OMat-S v1.0.0 (with D3) relaxed 200 random, grown and altered starts, and any that split or came within 4.3 Å of its periodic image was dropped. r²SCAN+rVV10 at 450 eV on a 2×2 k-mesh shifted off Γ began to relax 22 of their low structures, and went on with 8, of which 4 had the full settings. A potential also chose some of the relaxations' steps, but every structure here ends on DFT's own forces (at most 0.06 eV/Å, or 0.08 in the other relaxed methods).", "definitions": "A cluster is heaped if an atom sits on top of others, or stands over 1.2 Å above one and clearly further from the slab, so an upright one counts. Any other is called flat, and can be tilted, puckered or even three-dimensional. Either may be a saddle. One under which a bond of the slab has parted counts apart, as reacted. Reactions, alloying and defects weren't searched for. But for their difference, the energies are of the lower of flat and heaped, and a positive binding is a gain.", "known_errors": "This method missed our own marks against measurements. In r²SCAN+rVV10, dimers' binding on metals had a median error of 47% (0.09 eV; always guessing the measured median gives 34%), too strong in 6 of 14, with the right sign in 10 of 11 changes over 0.1 eV. Lone atoms' binding, nearly all on metals, had a median error of 26% (0.53 eV; always guessing the measured median gives 15%), too strong in 21 of 26, with the right sign in 48 of 62 changes over 0.1 eV. Whether the flat cluster of six is the lower gave the observed wetting in 50 of 59 pairs, and wrongly said 'wets' in 9 and 'does not wet' in 0, while guessing that metals alone are wetted gets 50. No nitride, silica or passivated face was among these. A search of twice the effort from another seed, on 25 random pairs of this sort, ended over 0.1 eV lower for 8 of 129 structures and as much higher for 1 (by at most 1.2 eV, or 11% of that one's binding against free atoms). It found 6 forms that the first hadn't, and missed 3. With a denser mesh (and a metal one layer thicker) or a wider sheet, the binding per atom of 12 clusters of four against free atoms moved by at most 0.09 eV (2%). Heaped less flat moved by at most 0.11 eV (10% of its mean size), but for one case whose new search missed the lowest heap, by 2.0 eV.", "doubts": ["Some of these results are doubtful; see the notes after them."], "energies_eV": {"heaped less flat, for the whole cluster (positive if flat is lower)": {"r²SCAN+rVV10": 2.03, "RPBE": 1.68, "PBEsol": 1.79}, "binding per atom, against lone adatoms": {"r²SCAN+rVV10": 0.03, "RPBE": -0.01, "PBEsol": 0.04}, "binding of the last atom, against a lone adatom": {"r²SCAN+rVV10": 0.03, "RPBE": -0.06, "PBEsol": 0.04}, "binding per atom, against free atoms": {"r²SCAN+rVV10": 4.99, "RPBE": 4.06, "PBEsol": 5.01}, "binding against two clusters, of 3 and 2 atoms": {"r²SCAN+rVV10": -0.06, "RPBE": -0.19, "PBEsol": -0.05}}, "agreement_on_the_sign": {"heaped less flat, for the whole cluster (positive if flat is lower)": "all 3 methods agree", "binding per atom, against lone adatoms": "too close to tell, as a value is within 0.04 eV of zero"}, "structures_in_r²SCAN+rVV10": {"surface_cell_ang": [[10.84, 0.0], [5.42, 9.39]], "flat": {"shape": "planar", "raised_atoms": 0, "distances_between_neighbours_ang": [3.2, 3.31, 3.34, 3.35], "each_atom's_nearest_in_the_slab_ang": ["Ir 2.64, Ir 2.69, Ir 2.87", "Ir 2.66, Ir 2.75, Ir 2.77", "Ir 2.64, Ir 2.77, Ir 2.79", "Ir 2.67, Ir 2.73, Ir 2.77", "Ir 2.67, Ir 2.68, Ir 2.80"], "heights_over_the_clean_slab's_highest_atom_but_H_ang": [2.26, 2.28, 2.28, 2.28, 2.25], "largest_move_of_a_slab_atom_but_H_ang": 0.09, "bader_charge_e": 2.76, "atoms'_Hirshfeld_moments_muB": [0.0, 0.0, 0.0, 0.0, 0.0], "moment_of_the_cell_muB": 0.0, "work_function_eV": 4.73, "binding_within_the_cluster_lifted_off_and_frozen_eV": 7.44, "binding_of_that_frozen_cluster_to_the_slab_eV": 17.52, "distance_to_its_periodic_image_ang": 5.1, "atoms_from_its_middle_ang": ["Sn 1.43 1.76 -0.01", "Sn 0.31 -2.53 0.01", "Sn 3.22 -0.89 0.01", "Sn -2.54 -0.85 0.01", "Sn -2.43 2.51 -0.02"], "nearest_slab_atoms_ang": ["Ir 1.68 3.16 -2.24", "Ir 4.41 -1.60 -2.24", "Ir 0.30 -3.96 -2.23", "Ir -3.78 -1.61 -2.23", "Ir -3.80 3.13 -2.22", "Ir -1.02 3.15 -2.21", "Ir 0.30 0.77 -2.23", "Ir -2.40 0.76 -2.20", "Ir 1.67 -1.59 -2.20", "Ir -1.05 -1.58 -2.21", "Ir 3.03 0.78 -2.18"]}, "heaped": {"shape": "three-dimensional", "raised_atoms": 1, "distances_between_neighbours_ang": [3.06, 3.06, 3.06, 3.07, 3.19, 3.19, 3.39, 3.39], "each_atom's_nearest_in_the_slab_ang": ["Ir 2.60, Ir 2.77, Ir 2.77", "Ir 2.60, Ir 2.77, Ir 2.77", "Ir 2.60, Ir 2.76, Ir 2.78", "Ir 4.40", "Ir 2.60, Ir 2.76, Ir 2.78"], "heights_over_the_clean_slab's_highest_atom_but_H_ang": [2.25, 2.25, 2.25, 4.24, 2.25], "largest_move_of_a_slab_atom_but_H_ang": 0.11, "bader_charge_e": 2.12, "atoms'_Hirshfeld_moments_muB": [0.0, 0.0, 0.0, 0.0, 0.0], "moment_of_the_cell_muB": 0.0, "work_function_eV": 4.3, "binding_within_the_cluster_lifted_off_and_frozen_eV": 10.73, "binding_of_that_frozen_cluster_to_the_slab_eV": 12.2, "distance_to_its_periodic_image_ang": 6.4, "atoms_from_its_middle_ang": ["Sn 0.67 2.23 -0.40", "Sn 2.27 -0.53 -0.40", "Sn -2.26 0.53 -0.40", "Sn 0.00 0.00 1.59", "Sn -0.67 -2.23 -0.40"], "nearest_slab_atoms_ang": ["Ir -3.44 1.20 -2.62", "Ir -0.68 -3.58 -2.62", "Ir 0.68 3.58 -2.62", "Ir 3.44 -1.20 -2.62", "Ir -2.06 -1.19 -2.55", "Ir 2.05 1.19 -2.56", "Ir 0.70 -1.19 -2.59", "Ir -0.68 1.20 -2.59"]}}, "lone_adatom": {"binding_against_the_free_atom_eV": {"r²SCAN+rVV10": 4.96, "RPBE": 4.08, "PBEsol": 4.97}, "in_r²SCAN+rVV10": {"each_atom's_nearest_in_the_slab_ang": ["Ir 2.69, Ir 2.69, Ir 2.70"], "heights_over_the_clean_slab's_highest_atom_but_H_ang": [2.22], "largest_move_of_a_slab_atom_but_H_ang": 0.06, "bader_charge_e": 0.68, "atoms'_Hirshfeld_moments_muB": [0.0], "moment_of_the_cell_muB": 0.0, "work_function_eV": 5.2}}, "free_atom's_unpaired_electrons": {"r²SCAN+rVV10": 2.0, "RPBE": 2.0, "PBEsol": 2.0}, "clean_slab_in_r²SCAN+rVV10": {"work_function_eV": 5.57}, "other_runs": "Those of the lone adatom, the clean slab and the other references are in this pair's record of two atoms, and each smaller cluster's in its own.", "notes_on_the_results": {"doubts": ["The program questioned the state or energy of the free atom in PBEsol (fractionally_occupied_shell)."]}, "run_times": ["search for a cluster's structures on the learned potential PET-MAD-S v1.6.0 (69 atoms): 437 s on 8 vCPUs (AMD EPYC).", "search for a cluster's structures on the learned potential PET-OMat-S v1.0.0 (69 atoms): 178 s on 8 vCPUs (Intel Xeon).", "r²SCAN+rVV10 points of a first look at a cluster (first steps chosen on PET-MAD-S v1.6.0, corrected to them), in the DFT code, 12 runs (69 atoms): 17 to 25 s each on one H100.", "r²SCAN+rVV10 points of a first look at a cluster (first steps chosen on PET-OMat-S v1.0.0, corrected to them), in the DFT code, 10 runs (69 atoms): 15 to 18 s each on one H100.", "r²SCAN+rVV10 points that relax a cluster, with the search for lower states (first steps chosen on PET-OMat-S v1.0.0, corrected to them), in the DFT code, 2 runs (69 atoms): 46 to 55 s each on one H100.", "r²SCAN+rVV10 points that relax a cluster, with the search for lower states (first steps chosen on PET-MAD-S v1.6.0, corrected to them), in the DFT code, 2 runs (69 atoms): 53 to 64 s each on one H100.", "RPBE points that relax a cluster, with the search for lower states (first steps chosen on PET-OMat-S v1.0.0, corrected to them), in the DFT code, 2 runs (69 atoms): 25 to 40 s each on one H100.", "PBEsol points that relax a cluster, with the search for lower states (first steps chosen on PET-OMat-S v1.0.0, corrected to them), in the DFT code, 2 runs (69 atoms): 24 to 51 s each on one H100.", "r²SCAN+rVV10 single points of a cluster lifted off its slab, with the search for lower states, in the DFT code, 2 runs (5 atoms): 15 to 17 s each on one H100."]}